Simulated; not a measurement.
{"material": "Fd-3m MgAl₂O₄(110) on P31c Si₃N₄(10-10)", "family": "junctions of semiconductors and insulators", "design": {"substrate": "Si3N4 P31c", "film": "MgAl2O4", "fit": 1}, "method": "One abrupt interface between two stoichiometric slabs in vacuum, at 0 K, with the film strained to the substrate. Indices are on the axes of each space group's standard setting. Each crystal was relaxed beforehand in r²SCAN+rVV10 in VASP. The learned potential PET-MAD ranked its faces and endings, and with D3 chose the arrangement, and but for magnetic metals and some other magnets set the film's thinning and inner displacements and each slab's far face, which DFT holds as they are. r²SCAN+rVV10 in our DFT code (PAW, 480 eV, dipole correction) relaxed up to 6 Å on each side of the interface, and the same atoms of each slab alone, for up to three pairs of endings. The values are those of the pair with the highest work of separation less the cost of its two cuts, which is the potential's less what the bare slabs gain in DFT. Band edges are those of the unstrained bulk crystals in HSE06, plus any spin–orbit shift from r²SCAN in VASP, lined up by the atoms' potentials in each slab's middle, and followed to the interface along any field there.", "check_against_measurements": {"summary": "The valence offsets were compared with published measurements on 103 pairs, whatever face was measured, and the conduction offsets on 40, many of them derived from measured gaps. They were 0.91 and 0.93 eV off (root mean square). Half of the valence offsets were within 0.38 eV, but 19 missed by over 1 eV, and the worst by 3.9 eV. Sorted afterwards, those with a face that is said to be made neutral by a partly filled plane, or with a warning of a field, did no better than predicting no change, and those with a gap of over 6 eV were about 1.2 eV off. The work and the dipole are unchecked. About a fifth of the library was added after this comparison: most of its magnets, ordered alloys and semimetals, every crystal of over 24 atoms, and those with Pr, Nd or a noble gas.", "properties": {"valence offset": {"bar": "missed, with a mean error in a change of 0.92 eV, against a bar of 0.35 and 1.76 for predicting no change", "least_change_taken_as_resolved": "0.95 eV"}, "conduction offset": {"bar": "missed, with a mean error in a change of 0.70 eV, against a bar of 0.35 and 1.42 for predicting no change", "least_change_taken_as_resolved": "0.95 eV"}}}, "known_limit": "Our DFT code often warns that a k-mesh, which is shifted off Γ, lacks the crystal's symmetry. For 107 bulk crystals with that warning, the HSE06 gaps were within 0.1 eV of VASP's. Its effect on the slabs is untested.", "warnings": ["Only those faces of Si₃N₄ that have small cells were tried, so it may have one of lower energy.", "Nothing tests how far the two crystals would react in time, or whether this interface could be grown. Other faces, endings or oxygen contents can give very different values."], "caution": "Some of these results are doubtful; see the notes after them.", "substrate": {"formula": "Si3N4", "space_group": "P31c", "lattice_lengths_A": [7.744, 7.744, 5.614], "face": "(10-10)", "cells_in_the_ending": 1, "outer_planes_before_relaxing": "N₂, Si₂N at 0.5 Å, Si at 1.1 Å, Si at 1.7 Å (the cut goes through a plane of N₄, and leaves it partly filled, with N₂)", "on_the_relaxed_bare_face": "each element's outermost atom lies at a depth of 0.0 Å for N and 0.7 Å for Si", "hse06_gap_eV": 6.14, "r2scan_rvv10_gap_without_spin_orbit_coupling_eV": 5.31, "spin_orbit_coupling_included": false, "bare_ionisation_energy_eV": 8.44, "bare_electron_affinity_eV": 2.29}, "film": {"formula": "MgAl2O4", "space_group": "Fd-3m", "lattice_lengths_A": [8.062, 8.062, 8.062], "face": "(110)", "cells_in_the_ending": 1, "outer_planes_before_relaxing": "AlO, O at 0.3 Å, Mg₂Al₂O₄ at 1.6 Å, Al₂O₂ at 2.9 Å (the cut goes through a plane of Al₂O₂, and leaves it partly filled, with AlO)", "on_the_relaxed_bare_face": "each element's outermost atom lies at a depth of 0.0 Å for O, 0.4 Å for Al and 1.3 Å for Mg", "note": "The lattice lengths are the unstrained crystal's, and the bare levels the strained film's.", "hse06_gap_eV": 7.27, "r2scan_rvv10_gap_without_spin_orbit_coupling_eV": 6.22, "spin_orbit_coupling_included": false, "bare_ionisation_energy_eV": 8.19, "bare_electron_affinity_eV": 0.92}, "fit": "1 cell of MgAl₂O₄(110) on 1 of Si₃N₄(10-10), with [1-10] along [0001], in 43.5 Å² and 182 atoms; the film is strained by −1.5% and −3.9% in the plane and +2.2% along its normal", "values": {"valence_offset_eV": -1.7, "conduction_offset_eV": -0.57, "work_of_separation_J_per_m2": 3.14, "shortest_distance_across_A": 1.62, "interface_dipole_eV": -1.95, "alignment": "staggered (type II), with the lower conduction edge in MgAl₂O₄ and the higher valence edge in Si₃N₄"}, "standard_errors": {}, "definitions": {"valence_offset_eV": "The film's valence edge less the substrate's.", "conduction_offset_eV": "The film's conduction edge less the substrate's.", "work_of_separation_J_per_m2": "The energy to part the interface into two relaxed slabs, with the film still strained.", "shortest_distance_across_A": "The shortest distance between an atom of the substrate and one of the film.", "interface_dipole_eV": "How far joining raises the film's levels against the substrate's, from where a common vacuum level puts them."}, "search": ["the learned potential PET-MAD, with D3's dispersion, relaxed 32 placings of 2 pairs of endings, and has a work of separation of 3.20 J/m² for this one", "Si₃N₄ ends, before relaxing and in one cell of its face, in N₂, Si₂N at 0.5 Å, Si at 1.1 Å, Si at 1.7 Å (the cut goes through a plane of N₄, and leaves it partly filled, with N₂)", "MgAl₂O₄ ends, before relaxing and in one cell of its face, in AlO, O at 0.3 Å, Mg₂Al₂O₄ at 1.6 Å, Al₂O₂ at 2.9 Å (the cut goes through a plane of Al₂O₂, and leaves it partly filled, with AlO)"], "other_endings": ["in the same DFT with Si₃N₄ ending in Si, SiN at 0.7 Å, N₄ at 1.2 Å, Si at 1.7 Å (the cut goes through a plane of Si₂, and leaves it partly filled, with Si), which ranks 0.51 J/m² behind: valence offset −2.84 eV, conduction offset −1.72 eV, dipole −1.31 eV and work of separation 2.40 J/m², with a bare ionisation energy of 6.66 eV for Si₃N₄ and O–Si nearest across (its joined cell's furthest atom, of Si, moved 0.85 Å; less sure, for states deep in a bare slab's gap)"], "bonding": "shortest distance across 1.62 Å (O–Si, the film's atom first); contacts within 1.17 times their covalent radii and 0.7 Å of both atoms' shortest: O–Si 6.9 per nm² at 1.62–1.77 Å, Al–N 6.9 per nm² at 1.76–2.16 Å, Mg–N 4.6 per nm² at 2.06–2.19 Å", "structure": {"cell_A": [[5.614, 0.0, 0.0], [0.0, 7.744, 0.0], [0.0, 0.0, 56.0]], "symbols": "N N N Si Si Si Si N N N N N Si Si Si Si N N N N N Si Si Si Si N N N N N N Si Si Si Si N N N N N Si Si Si Si N N N N N Si Si Si Si N N N N N N Si Si Si Si N N N N N Si Si Si Si N N N N N Si Si Si Si N N N O Al O Mg Mg Al Al O O O O O O Al Al O O Mg Mg Al Al O O O O O O Al Al O O Mg Mg Al Al O O O O O O Al Al O O Mg Mg Al Al O O O O O O Al Al O O Mg Mg Al Al O O O O O O Al Al O O Mg Mg Al Al O O O O O O Al Al O O Mg Mg Al Al O O O O O Al O", "substrate_atoms": 84, "positions_from_the_learned_potential_A": [[2.78, 3.97, 8.08], [0.84, 6.24, 7.5], [1.52, 1.29, 7.68], [0.68, 0.01, 8.19], [1.84, 5.33, 8.38], [1.75, 2.57, 8.69], [4.16, 3.57, 9.35], [0.14, 2.8, 9.59], [3.02, 2.41, 9.89], [5.45, 0.0, 9.73], [1.54, 5.55, 10.06], [4.27, 5.07, 10.25], [5.6, 6.18, 10.51], [5.58, 1.43, 10.78], [2.8, 5.23, 11.17], [2.79, 2.24, 11.54], [1.44, 1.18, 11.75], [4.35, 1.65, 12.04], [2.49, 3.85, 12.14], [0.18, 6.54, 12.2], [2.99, 6.52, 12.29], [1.59, 7.45, 12.65], [4.45, 6.43, 13.24], [4.45, 1.63, 13.78], [2.81, 4.09, 13.81], [4.34, 4.9, 14.06], [3.02, 2.45, 14.34], [1.64, 7.74, 14.36], [4.45, 7.74, 14.36], [0.22, 2.45, 14.38], [1.53, 4.9, 14.67], [5.61, 4.09, 14.91], [1.64, 1.63, 14.94], [1.64, 6.43, 15.48], [4.45, 7.43, 16.06], [0.22, 6.5, 16.47], [3.02, 6.54, 16.49], [5.3, 3.87, 16.6], [1.53, 1.69, 16.67], [4.34, 1.16, 16.98], [5.61, 2.3, 17.25], [5.61, 5.22, 17.63], [2.81, 1.35, 17.8], [2.81, 6.17, 18.18], [1.53, 5.03, 18.45], [4.34, 5.56, 18.76], [2.49, 7.74, 18.83], [0.22, 2.66, 18.93], [3.02, 2.63, 18.95], [1.64, 3.56, 19.37], [4.45, 2.56, 19.95], [4.45, 5.5, 20.49], [2.81, 0.22, 20.52], [4.34, 1.03, 20.76], [3.02, 6.32, 21.05], [1.64, 3.87, 21.07], [4.45, 3.87, 21.07], [0.22, 6.32, 21.09], [1.53, 1.03, 21.37], [5.61, 0.22, 21.62], [1.64, 5.5, 21.65], [1.64, 2.56, 22.19], [4.44, 3.55, 22.77], [0.22, 2.63, 23.19], [3.01, 2.66, 23.23], [5.29, 0.03, 23.31], [1.51, 5.52, 23.35], [4.32, 5.02, 23.67], [5.61, 6.17, 23.89], [5.61, 1.38, 24.37], [2.78, 5.24, 24.48], [2.77, 2.34, 24.93], [1.49, 1.22, 25.28], [4.36, 1.84, 25.52], [2.38, 3.91, 25.59], [0.26, 6.55, 25.53], [3.03, 6.65, 25.45], [1.64, 7.4, 26.09], [4.44, 6.57, 26.43], [4.51, 1.64, 27.25], [2.96, 4.08, 27.21], [4.34, 5.02, 27.09], [3.3, 2.6, 28.03], [4.55, 0.01, 27.64], [1.15, 6.3, 48.5], [0.46, 4.78, 48.14], [0.45, 2.98, 48.24], [0.39, 7.62, 47.24], [2.89, 5.96, 47.22], [4.64, 2.78, 46.99], [1.62, 2.72, 46.81], [1.62, 4.57, 46.76], [1.85, 0.99, 46.86], [4.48, 4.72, 47.34], [4.46, 1.0, 47.04], [0.23, 2.97, 45.62], [3.19, 2.78, 45.85], [3.21, 0.87, 45.67], [0.42, 4.79, 45.38], [0.36, 6.62, 45.43], [3.17, 6.76, 45.43], [3.19, 3.75, 44.15], [0.36, 1.86, 44.06], [1.78, 6.76, 44.12], [4.56, 6.73, 44.14], [4.39, 0.84, 44.13], [4.73, 4.86, 44.09], [1.95, 0.86, 44.1], [1.64, 4.85, 44.03], [3.17, 6.81, 42.84], [0.36, 6.65, 42.83], [0.37, 4.8, 42.66], [3.17, 0.92, 42.66], [3.17, 2.78, 42.48], [0.37, 2.94, 42.47], [0.37, 7.66, 41.2], [3.17, 5.81, 41.2], [4.57, 2.86, 41.2], [1.77, 2.86, 41.2], [1.61, 4.73, 41.2], [1.93, 0.99, 41.2], [4.74, 4.73, 41.2], [4.42, 0.99, 41.2], [0.37, 2.94, 39.92], [3.17, 2.78, 39.92], [3.17, 0.92, 39.74], [0.37, 4.8, 39.74], [0.36, 6.65, 39.56], [3.17, 6.81, 39.56], [3.17, 3.79, 38.29], [0.36, 1.94, 38.29], [1.77, 6.73, 38.29], [4.58, 6.73, 38.29], [4.41, 0.86, 38.29], [4.74, 4.86, 38.29], [1.93, 0.86, 38.29], [1.61, 4.86, 38.29], [3.17, 6.81, 37.01], [0.36, 6.65, 37.01], [0.37, 4.8, 36.83], [3.17, 0.92, 36.83], [3.17, 2.78, 36.65], [0.37, 2.94, 36.65], [0.37, 7.66, 35.37], [3.17, 5.81, 35.37], [4.57, 2.86, 35.37], [1.77, 2.86, 35.37], [1.61, 4.73, 35.37], [1.93, 0.99, 35.37], [4.74, 4.73, 35.37], [4.42, 0.99, 35.37], [0.37, 2.94, 34.1], [3.17, 2.78, 34.1], [3.17, 0.92, 33.92], [0.37, 4.8, 33.92], [0.36, 6.65, 33.74], [3.17, 6.81, 33.74], [3.13, 3.81, 32.48], [0.39, 1.95, 32.41], [1.79, 6.74, 32.42], [4.58, 6.76, 32.44], [4.43, 0.89, 32.56], [4.72, 4.84, 32.48], [1.94, 0.88, 32.52], [1.58, 4.87, 32.45], [3.2, 6.81, 31.16], [0.4, 6.62, 31.11], [0.28, 4.81, 31.11], [3.19, 0.97, 31.15], [3.16, 2.9, 30.78], [0.58, 3.02, 30.73], [0.36, 7.66, 29.28], [3.13, 7.27, 29.04], [4.62, 2.79, 29.71], [1.9, 2.6, 29.39], [1.82, 4.56, 28.35], [1.93, 0.9, 29.83], [4.96, 4.66, 29.57], [4.56, 1.03, 29.98], [0.19, 2.55, 28.07], [0.11, 4.41, 28.01], [1.66, 7.26, 27.7]], "relaxed_positions_A": [[2.78, 3.97, 8.08], [0.84, 6.24, 7.5], [1.52, 1.29, 7.68], [0.68, 0.01, 8.19], [1.84, 5.33, 8.38], [1.75, 2.57, 8.69], [4.16, 3.57, 9.35], [0.14, 2.8, 9.59], [3.02, 2.41, 9.89], [5.45, 0.0, 9.73], [1.54, 5.55, 10.06], [4.27, 5.07, 10.25], [5.6, 6.18, 10.51], [5.58, 1.43, 10.78], [2.8, 5.23, 11.17], [2.79, 2.24, 11.54], [1.44, 1.18, 11.75], [4.35, 1.65, 12.04], [2.49, 3.85, 12.14], [0.18, 6.54, 12.2], [2.99, 6.52, 12.29], [1.59, 7.45, 12.65], [4.45, 6.43, 13.24], [4.45, 1.63, 13.78], [2.81, 4.09, 13.81], [4.34, 4.9, 14.06], [3.02, 2.45, 14.34], [1.64, 7.74, 14.36], [4.45, 7.74, 14.36], [0.22, 2.45, 14.38], [1.53, 4.9, 14.67], [5.61, 4.09, 14.91], [1.64, 1.63, 14.94], [1.64, 6.43, 15.48], [4.45, 7.43, 16.06], [0.22, 6.5, 16.47], [3.02, 6.54, 16.49], [5.3, 3.87, 16.6], [1.53, 1.69, 16.67], [4.34, 1.16, 16.98], [5.61, 2.3, 17.25], [5.61, 5.22, 17.63], [2.81, 1.35, 17.8], [2.81, 6.17, 18.18], [1.53, 5.03, 18.45], [4.34, 5.56, 18.76], [2.49, 7.74, 18.83], [0.22, 2.66, 18.93], [3.02, 2.63, 18.95], [1.64, 3.56, 19.37], [4.45, 2.56, 19.95], [4.45, 5.5, 20.49], [2.81, 0.22, 20.52], [4.34, 1.03, 20.76], [3.02, 6.32, 21.05], [1.64, 3.87, 21.07], [4.45, 3.87, 21.07], [0.22, 6.32, 21.09], [1.53, 1.03, 21.37], [5.61, 0.22, 21.62], [1.64, 5.5, 21.65], [1.63, 2.56, 22.2], [4.44, 3.55, 22.77], [0.22, 2.63, 23.19], [3.01, 2.66, 23.24], [5.31, 0.03, 23.31], [1.51, 5.51, 23.35], [4.32, 5.02, 23.67], [5.61, 6.17, 23.89], [5.61, 1.37, 24.38], [2.79, 5.25, 24.49], [2.77, 2.34, 24.94], [1.49, 1.22, 25.29], [4.35, 1.83, 25.52], [2.39, 3.91, 25.6], [0.26, 6.54, 25.54], [3.03, 6.65, 25.44], [1.64, 7.4, 26.09], [4.44, 6.57, 26.44], [4.51, 1.64, 27.26], [2.96, 4.08, 27.22], [4.34, 5.03, 27.1], [3.3, 2.6, 28.03], [4.55, 0.01, 27.64], [1.15, 6.31, 48.53], [0.46, 4.78, 48.17], [0.45, 2.99, 48.27], [0.39, 7.63, 47.27], [2.89, 5.97, 47.25], [4.64, 2.79, 47.03], [1.62, 2.73, 46.84], [1.62, 4.58, 46.79], [1.84, 1.0, 46.89], [4.48, 4.73, 47.37], [4.46, 1.01, 47.07], [0.23, 2.98, 45.65], [3.19, 2.79, 45.89], [3.2, 0.87, 45.7], [0.41, 4.8, 45.42], [0.35, 6.62, 45.46], [3.16, 6.77, 45.46], [3.19, 3.75, 44.18], [0.35, 1.86, 44.09], [1.77, 6.76, 44.15], [4.56, 6.74, 44.17], [4.39, 0.85, 44.16], [4.73, 4.87, 44.12], [1.95, 0.87, 44.13], [1.63, 4.86, 44.07], [3.17, 6.82, 42.87], [0.36, 6.66, 42.87], [0.36, 4.8, 42.69], [3.17, 0.93, 42.69], [3.17, 2.79, 42.51], [0.36, 2.95, 42.51], [0.36, 7.67, 41.23], [3.17, 5.82, 41.23], [4.57, 2.87, 41.23], [1.77, 2.87, 41.23], [1.6, 4.74, 41.23], [1.93, 1.0, 41.23], [4.73, 4.74, 41.23], [4.41, 1.0, 41.23], [0.36, 2.95, 39.96], [3.17, 2.79, 39.95], [3.17, 0.93, 39.78], [0.36, 4.8, 39.78], [0.36, 6.66, 39.6], [3.17, 6.82, 39.59], [3.17, 3.8, 38.32], [0.36, 1.94, 38.32], [1.77, 6.74, 38.32], [4.57, 6.74, 38.32], [4.41, 0.87, 38.32], [4.74, 4.87, 38.32], [1.93, 0.87, 38.32], [1.61, 4.87, 38.32], [3.17, 6.82, 37.04], [0.36, 6.66, 37.04], [0.36, 4.8, 36.86], [3.17, 0.93, 36.86], [3.17, 2.79, 36.68], [0.36, 2.95, 36.68], [0.36, 7.67, 35.41], [3.17, 5.82, 35.41], [4.57, 2.87, 35.41], [1.77, 2.87, 35.41], [1.6, 4.74, 35.41], [1.93, 1.0, 35.41], [4.73, 4.74, 35.41], [4.41, 1.0, 35.41], [0.36, 2.95, 34.13], [3.17, 2.79, 34.13], [3.17, 0.93, 33.95], [0.36, 4.8, 33.95], [0.36, 6.66, 33.77], [3.17, 6.82, 33.77], [3.13, 3.81, 32.5], [0.39, 1.96, 32.43], [1.78, 6.75, 32.44], [4.57, 6.76, 32.47], [4.43, 0.9, 32.58], [4.72, 4.85, 32.51], [1.94, 0.89, 32.54], [1.58, 4.87, 32.48], [3.2, 6.82, 31.18], [0.4, 6.63, 31.14], [0.28, 4.82, 31.13], [3.19, 0.98, 31.17], [3.17, 2.91, 30.8], [0.59, 3.03, 30.74], [0.37, 7.66, 29.3], [3.14, 7.27, 29.05], [4.62, 2.79, 29.73], [1.9, 2.61, 29.4], [1.82, 4.53, 28.38], [1.93, 0.92, 29.83], [4.95, 4.67, 29.6], [4.56, 1.03, 29.98], [0.19, 2.55, 28.07], [0.11, 4.43, 28.03], [1.67, 7.24, 27.7]], "largest_force_eV_per_A": 0.035}, "notes_on_the_results": {"warnings": ["Si₃N₄'s bare levels, and so the dipole, are those of its partly filled plane, and may be far from a real surface's. So may the line-up, where the crystals hardly bond.", "MgAl₂O₄'s bare levels, and so the dipole, are those of its partly filled plane, and may be far from a real surface's. So may the line-up, where the crystals hardly bond.", "The joined cell has rearranged, moving an atom of Mg in MgAl₂O₄ by 1.5 Å, and another search could end elsewhere.", "The crystals have begun to react or mix, and the values include that. These atoms have lost at least half of their shortest bonds to their own crystal, and are bonded to the other: 1 O of MgAl₂O₄ (from Al to Si).", "Alone, the slab of Si₃N₄ has rearranged, moving an atom of N by 1.2 Å. Its bare levels are that slab's, and the work is measured against it."]}, "run_times": ["structure search with the learned potential PET-MAD and D3 (182 atoms): 644 s on 16 vCPUs (Intel Xeon).", "r²SCAN+rVV10 potentials and edges of a bulk crystal in our DFT code, 2 runs (14 to 28 atoms): 4 to 8 s each on 16 vCPUs (AMD EPYC).", "HSE06 band edges of a bulk crystal in our DFT code, 2 runs (14 to 28 atoms): 11 to 12 s each on 16 vCPUs (AMD EPYC, Intel Xeon).", "r²SCAN+rVV10 relaxation of a slab in our DFT code, 5 runs (84 to 182 atoms): 65 to 356 s each on 16 vCPUs (AMD EPYC).", "r²SCAN+rVV10 single point of a slab in our DFT code, 5 runs (84 to 182 atoms): 23 to 194 s each on 16 vCPUs (AMD EPYC)."]}